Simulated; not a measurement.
{"series": "Thermal ALD from Ni(iPr-amd)2 and Si2H6", "what_changes": "the film or its face", "about": "These values are gathered from the members' own records, and the series may have further members that aren't given here. A pair of members is compared in the methods that have both. The methods disagree on it if two put it in opposite orders, each by more than any stated margin, and it's otherwise too close to tell if one is within that margin. Signs are counted likewise. A percentage is null where the mean size is within the margin. Agreement between methods doesn't show that they're right.", "quantities": [{"quantity": "the lowest temperature at which the precursor by itself goes on depositing its metal, or a carbide, nitride, oxide or phosphide of it, in K", "methods_and_checks": ["Our own mean-field simulations of thermal ALD on one face of the film, every 25 °C from 50 to 650 °C, with rate constants from plane-wave DFT: rev-vdW-DF2's structures and vibrations, and each functional's single points. Doses are 10 Pa of the precursor for 2 s and 100 Pa of each co-reactant for 10 s. optB88-vdW is close kin to rev-vdW-DF2, and RPBE has no dispersion, which can give a molecule a false barrier to landing. The model has only the film's own surface and buries free carbon only where a quantity says so, so it can miss the decomposition that ends a real window. It assumes that by-products never return, so that an uphill cycle can run, that a dose of Si or B limits itself, and that just one layer of a compound film can react in a cycle, and mixes freely. It also assumes that H and a co-reactant's own species don't crowd the precursor's, though in DFT's layers they do. Many windows rest on that, so a note gives rev-vdW-DF2's value with shared crowding where it differs. Each cycle has its own list of steps, whose choice can change a carbon-bearing precursor's growth hundreds of times, and decide whether there is any. A full layer can jam, since a step's products need their whole size in it, which can give a false lack of growth. Growth can be very sensitive to those sizes: making one residue 7% smaller cut one cycle's a hundredfold, and giving fragments that differ only in H their own sizes, in place of one, moved some onsets by over 200 K, in several functionals alike. Growth counts as the film's where it's near its composition, the precursor doesn't go on depositing with its residues, and no one foreign solid stays favoured, with over one atom a nm² of its foreign elements on the face, through all the doses (in unlimited growth, the precursor's) of the last cycle, or of most of the last ones where they swing. One usually is after some dose, so a real film may be impure. Growth doesn't count as self-limited where a longer dose of the precursor, or of a co-reactant with Al or Zn, was found to raise the deposit steeply, to several layers. All four functionals put every checked deposition from a halide, a carbonyl or RuO4 too far uphill, by about half of its enthalpy's mean size, so a lack of growth, or etching, may be false even where they agree. This model missed our pass mark against published processes (70% of each outcome right, and temperatures within 50 K, better than guessing their median and 75% in order). So did an earlier version, whose cases guided its changes. It ran at its own doses, on flat faces, and is fitted to no case, but wasn't built blind to any. Growth counted, self-limited or not, at any temperature that the paper tried, unless one foreign solid stayed favoured. The figures are rev-vdW-DF2's. Its new cases are too few for a pass. Of 6 processes that grew the metal, it grew it in 3, but all of those are just old cases with one more dose. In 6 that grew an oxide or a nitride, it grew no metal, but nothing else either. For 7 precursors, its temperatures of decomposition were a mean 219 K from the published ones (42% of the absolute temperature; +162 K with its sign), or 120 K (23%; +40 K) if their carbon can become graphite, against 85 K for guessing their median. Many of the published ones are only upper bounds, and one is disputed. On the old cases, which are no test of the changes, it grew the metal in 19 of the 24 that did (RPBE in 4, and rev-vdW-DF2 in 2 if every adsorbate crowds every other), and wrongly in 3 of the 11 that didn't. It was off by 78 K (16%; +58 K) in 18 lowest reported temperatures of growth, against 47 K for guessing, and by 267 K (50%; +255 K) in 8 of decomposition, or 126 K (24%; +37 K) with graphite, against 86 K. Temperatures outside 50 to 650 °C count as those ends, and without graphite 9 of the 15 precursors didn't decompose below 650 °C. Most of the processes that grew the metal burn the ligands of Ru, Rh or Ir, and none confirms the model's growth from a chloride, or of a silicide or an aluminide. The model also missed our pass mark on published processes for Co, Cu, Ni, Pt, W and four nitrides, with no silicide or aluminide among them. They were listed beforehand, but the model was then changed after runs on closely related cycles, and a few weren't calculated. In rev-vdW-DF2 it grew the metal in 13 of 15 that did (7 if every adsorbate crowds every other, and 4 in RPBE), though two of those were only a Cu precursor's own decomposition. The count stayed at 13 until more of nitrogen's steps were added, which made it 14, but that came after these results had been seen, so the gain is no test. It grew the metal in just 2 of 12 more that had been set aside as poorer tests. It grew a conducting nitride in 2 of 10 that did, and only from 450 °C. Of 28 that gave an oxide, another nitride or nothing, it wrongly grew the conductor in 11 (4 with that crowding), and nothing in 14. With O₂ or O₃ as the only co-reactant, all 12 processes of Co, Cu, Ni and W really gave oxides, but it gave the metal in 7. It was off by a mean 122 K (23% of the absolute temperature; +89 K with its sign) in 11 lowest reported temperatures of growth, most of all on the nitrides, against 79 K for guessing their median. In 11 temperatures of decomposition, many only bounds and none on Cu or Ni, it was off by 264 K (51%; +264 K), or 135 K (26%; +84 K) with graphite, against 66 K. Those figures count as 650 °C the 2 that didn't grow below that, and the 7 that didn't decompose (1 with graphite)."], "members": [{"member": "NiSi(010)", "note": "No temperature can be given in optB88-vdW and RPBE. Any metal from the precursor by itself grows at this compound face's rates, though it would soon cover the face, so such growth may be false. As the precursor lands, a ligand already lets go of much of its hold on the metal, so its binding includes that, and its first barriers aren't those of the whole molecule. Whether a search finds such a form is partly chance, and can make similar precursors' binding differ by over 2 eV. The precursor's carbon has no sink in the model's main runs, so any that stays shuts the face, and limits the growth by assumption. A lack of deposition by the precursor alone, or a window's upper end, is therefore no sign that it's stable. In the other limit, if its carbon can also become graphite with no barrier, which may be too easy, the precursor alone still stops up to 650 °C in rev-vdW-DF2. Other residues, or fragments that don't reach bare C, can still shut the face, so that is no sign of stability either. Near or below the simulated amounts of N*, DFT's layers rebuild the face or react, so their saturation is unsure, and a real face may go on reacting.", "rev-vdW-DF2": 873.0, "r²SCAN+rVV10": 923.0}, {"member": "NiSi(111)", "note": "No temperature can be given in rev-vdW-DF2, r²SCAN+rVV10 and RPBE. Any metal from the precursor by itself grows at this compound face's rates, though it would soon cover the face, so such growth may be false. At 550 to 600 °C in optB88-vdW the deposit rises in step with the precursor's dose, though the precursor alone deposits almost nothing. That run has only the shared steps, and may crowd the precursor's own O, N or Si differently, so either result may be false. As the precursor lands, a ligand already lets go of much of its hold on the metal, so its binding includes that, and its first barriers aren't those of the whole molecule. Whether a search finds such a form is partly chance, and can make similar precursors' binding differ by over 2 eV. The precursor's carbon has no sink in the model's main runs, so any that stays shuts the face, and limits the growth by assumption. A lack of deposition by the precursor alone, or a window's upper end, is therefore no sign that it's stable. Only bare C atoms and chains become graphite, so any other fragments can jam the face, and delay that by over 100 K.", "optB88-vdW": 748.0}, {"member": "NiSi₂(111)", "note": "No temperature can be given in RPBE. With shared crowding, 773 K. Any metal from the precursor by itself grows at this compound face's rates, though it would soon cover the face, so such growth may be false. As the precursor lands, a ligand already lets go of much of its hold on the metal, so its binding includes that, and its first barriers aren't those of the whole molecule. Whether a search finds such a form is partly chance, and can make similar precursors' binding differ by over 2 eV. The precursor's carbon has no sink in the model's main runs, so any that stays shuts the face, and limits the growth by assumption. A lack of deposition by the precursor alone, or a window's upper end, is therefore no sign that it's stable. Only bare C atoms and chains become graphite, so any other fragments can jam the face, and delay that by over 100 K.", "r²SCAN+rVV10": 673.0}, {"member": "δ-Ni₂Si(100)", "note": "No temperature can be given in RPBE. Perhaps lower in optB88-vdW. With shared crowding, 323 K. Any metal from the precursor by itself grows at this compound face's rates, though it would soon cover the face, so such growth may be false. The precursor's carbon has no sink in the model's main runs, so any that stays shuts the face, and limits the growth by assumption. A lack of deposition by the precursor alone, or a window's upper end, is therefore no sign that it's stable. In the other limit, if its carbon can also become graphite with no barrier, which may be too easy, the precursor alone first goes on depositing at 200 °C in rev-vdW-DF2. Only bare C atoms and chains become graphite, so any other fragments can jam the face, and delay that by over 100 K.", "rev-vdW-DF2": 473.0, "r²SCAN+rVV10": 548.0, "optB88-vdW": 323.0}]}, {"quantity": "the lowest temperature at which one dose of the precursor by itself leaves a C atom a nm² in broken ligands, in K", "methods_and_checks": ["Our own mean-field simulations of thermal ALD on one face of the film, every 25 °C from 50 to 650 °C, with rate constants from plane-wave DFT: rev-vdW-DF2's structures and vibrations, and each functional's single points. Doses are 10 Pa of the precursor for 2 s and 100 Pa of each co-reactant for 10 s. optB88-vdW is close kin to rev-vdW-DF2, and RPBE has no dispersion, which can give a molecule a false barrier to landing. The model has only the film's own surface and buries free carbon only where a quantity says so, so it can miss the decomposition that ends a real window. It assumes that by-products never return, so that an uphill cycle can run, that a dose of Si or B limits itself, and that just one layer of a compound film can react in a cycle, and mixes freely. It also assumes that H and a co-reactant's own species don't crowd the precursor's, though in DFT's layers they do. Many windows rest on that, so a note gives rev-vdW-DF2's value with shared crowding where it differs. Each cycle has its own list of steps, whose choice can change a carbon-bearing precursor's growth hundreds of times, and decide whether there is any. A full layer can jam, since a step's products need their whole size in it, which can give a false lack of growth. Growth can be very sensitive to those sizes: making one residue 7% smaller cut one cycle's a hundredfold, and giving fragments that differ only in H their own sizes, in place of one, moved some onsets by over 200 K, in several functionals alike. Growth counts as the film's where it's near its composition, the precursor doesn't go on depositing with its residues, and no one foreign solid stays favoured, with over one atom a nm² of its foreign elements on the face, through all the doses (in unlimited growth, the precursor's) of the last cycle, or of most of the last ones where they swing. One usually is after some dose, so a real film may be impure. Growth doesn't count as self-limited where a longer dose of the precursor, or of a co-reactant with Al or Zn, was found to raise the deposit steeply, to several layers. All four functionals put every checked deposition from a halide, a carbonyl or RuO4 too far uphill, by about half of its enthalpy's mean size, so a lack of growth, or etching, may be false even where they agree. This model missed our pass mark against published processes (70% of each outcome right, and temperatures within 50 K, better than guessing their median and 75% in order). So did an earlier version, whose cases guided its changes. It ran at its own doses, on flat faces, and is fitted to no case, but wasn't built blind to any. Growth counted, self-limited or not, at any temperature that the paper tried, unless one foreign solid stayed favoured. The figures are rev-vdW-DF2's. Its new cases are too few for a pass. Of 6 processes that grew the metal, it grew it in 3, but all of those are just old cases with one more dose. In 6 that grew an oxide or a nitride, it grew no metal, but nothing else either. For 7 precursors, its temperatures of decomposition were a mean 219 K from the published ones (42% of the absolute temperature; +162 K with its sign), or 120 K (23%; +40 K) if their carbon can become graphite, against 85 K for guessing their median. Many of the published ones are only upper bounds, and one is disputed. On the old cases, which are no test of the changes, it grew the metal in 19 of the 24 that did (RPBE in 4, and rev-vdW-DF2 in 2 if every adsorbate crowds every other), and wrongly in 3 of the 11 that didn't. It was off by 78 K (16%; +58 K) in 18 lowest reported temperatures of growth, against 47 K for guessing, and by 267 K (50%; +255 K) in 8 of decomposition, or 126 K (24%; +37 K) with graphite, against 86 K. Temperatures outside 50 to 650 °C count as those ends, and without graphite 9 of the 15 precursors didn't decompose below 650 °C. Most of the processes that grew the metal burn the ligands of Ru, Rh or Ir, and none confirms the model's growth from a chloride, or of a silicide or an aluminide. The model also missed our pass mark on published processes for Co, Cu, Ni, Pt, W and four nitrides, with no silicide or aluminide among them. They were listed beforehand, but the model was then changed after runs on closely related cycles, and a few weren't calculated. In rev-vdW-DF2 it grew the metal in 13 of 15 that did (7 if every adsorbate crowds every other, and 4 in RPBE), though two of those were only a Cu precursor's own decomposition. The count stayed at 13 until more of nitrogen's steps were added, which made it 14, but that came after these results had been seen, so the gain is no test. It grew the metal in just 2 of 12 more that had been set aside as poorer tests. It grew a conducting nitride in 2 of 10 that did, and only from 450 °C. Of 28 that gave an oxide, another nitride or nothing, it wrongly grew the conductor in 11 (4 with that crowding), and nothing in 14. With O₂ or O₃ as the only co-reactant, all 12 processes of Co, Cu, Ni and W really gave oxides, but it gave the metal in 7. It was off by a mean 122 K (23% of the absolute temperature; +89 K with its sign) in 11 lowest reported temperatures of growth, most of all on the nitrides, against 79 K for guessing their median. In 11 temperatures of decomposition, many only bounds and none on Cu or Ni, it was off by 264 K (51%; +264 K), or 135 K (26%; +84 K) with graphite, against 66 K. Those figures count as 650 °C the 2 that didn't grow below that, and the 7 that didn't decompose (1 with graphite)."], "members": [{"member": "NiSi(010)", "note": "Perhaps lower in rev-vdW-DF2, r²SCAN+rVV10, optB88-vdW and RPBE. Any metal from the precursor by itself grows at this compound face's rates, though it would soon cover the face, so such growth may be false. As the precursor lands, a ligand already lets go of much of its hold on the metal, so its binding includes that, and its first barriers aren't those of the whole molecule. Whether a search finds such a form is partly chance, and can make similar precursors' binding differ by over 2 eV. The precursor's carbon has no sink in the model's main runs, so any that stays shuts the face, and limits the growth by assumption. A lack of deposition by the precursor alone, or a window's upper end, is therefore no sign that it's stable. In the other limit, if its carbon can also become graphite with no barrier, which may be too easy, the precursor alone still stops up to 650 °C in rev-vdW-DF2. Other residues, or fragments that don't reach bare C, can still shut the face, so that is no sign of stability either. Near or below the simulated amounts of N*, DFT's layers rebuild the face or react, so their saturation is unsure, and a real face may go on reacting.", "rev-vdW-DF2": 323.0, "r²SCAN+rVV10": 323.0, "optB88-vdW": 323.0, "RPBE": 323.0}, {"member": "NiSi(111)", "note": "None up to 923 K in RPBE. Perhaps lower in rev-vdW-DF2, r²SCAN+rVV10 and optB88-vdW. Any metal from the precursor by itself grows at this compound face's rates, though it would soon cover the face, so such growth may be false. At 550 to 600 °C in optB88-vdW the deposit rises in step with the precursor's dose, though the precursor alone deposits almost nothing. That run has only the shared steps, and may crowd the precursor's own O, N or Si differently, so either result may be false. As the precursor lands, a ligand already lets go of much of its hold on the metal, so its binding includes that, and its first barriers aren't those of the whole molecule. Whether a search finds such a form is partly chance, and can make similar precursors' binding differ by over 2 eV. The precursor's carbon has no sink in the model's main runs, so any that stays shuts the face, and limits the growth by assumption. A lack of deposition by the precursor alone, or a window's upper end, is therefore no sign that it's stable. Only bare C atoms and chains become graphite, so any other fragments can jam the face, and delay that by over 100 K.", "rev-vdW-DF2": 323.0, "r²SCAN+rVV10": 323.0, "optB88-vdW": 323.0}, {"member": "NiSi₂(111)", "note": "None up to 923 K in RPBE. Any metal from the precursor by itself grows at this compound face's rates, though it would soon cover the face, so such growth may be false. As the precursor lands, a ligand already lets go of much of its hold on the metal, so its binding includes that, and its first barriers aren't those of the whole molecule. Whether a search finds such a form is partly chance, and can make similar precursors' binding differ by over 2 eV. The precursor's carbon has no sink in the model's main runs, so any that stays shuts the face, and limits the growth by assumption. A lack of deposition by the precursor alone, or a window's upper end, is therefore no sign that it's stable. Only bare C atoms and chains become graphite, so any other fragments can jam the face, and delay that by over 100 K."}, {"member": "δ-Ni₂Si(100)", "note": "None up to 923 K in RPBE. Perhaps lower in rev-vdW-DF2, r²SCAN+rVV10 and optB88-vdW. Any metal from the precursor by itself grows at this compound face's rates, though it would soon cover the face, so such growth may be false. The precursor's carbon has no sink in the model's main runs, so any that stays shuts the face, and limits the growth by assumption. A lack of deposition by the precursor alone, or a window's upper end, is therefore no sign that it's stable. In the other limit, if its carbon can also become graphite with no barrier, which may be too easy, the precursor alone first goes on depositing at 200 °C in rev-vdW-DF2. Only bare C atoms and chains become graphite, so any other fragments can jam the face, and delay that by over 100 K.", "rev-vdW-DF2": 323.0, "r²SCAN+rVV10": 323.0, "optB88-vdW": 323.0}]}, {"quantity": "the lowest temperature at which the precursor by itself goes on depositing if its carbon can also become graphite with no barrier, in K", "methods_and_checks": ["Our own mean-field simulations of thermal ALD on one face of the film, every 25 °C from 50 to 650 °C, with rate constants from plane-wave DFT: rev-vdW-DF2's structures and vibrations, and each functional's single points. Doses are 10 Pa of the precursor for 2 s and 100 Pa of each co-reactant for 10 s. optB88-vdW is close kin to rev-vdW-DF2, and RPBE has no dispersion, which can give a molecule a false barrier to landing. The model has only the film's own surface and buries free carbon only where a quantity says so, so it can miss the decomposition that ends a real window. It assumes that by-products never return, so that an uphill cycle can run, that a dose of Si or B limits itself, and that just one layer of a compound film can react in a cycle, and mixes freely. It also assumes that H and a co-reactant's own species don't crowd the precursor's, though in DFT's layers they do. Many windows rest on that, so a note gives rev-vdW-DF2's value with shared crowding where it differs. Each cycle has its own list of steps, whose choice can change a carbon-bearing precursor's growth hundreds of times, and decide whether there is any. A full layer can jam, since a step's products need their whole size in it, which can give a false lack of growth. Growth can be very sensitive to those sizes: making one residue 7% smaller cut one cycle's a hundredfold, and giving fragments that differ only in H their own sizes, in place of one, moved some onsets by over 200 K, in several functionals alike. Growth counts as the film's where it's near its composition, the precursor doesn't go on depositing with its residues, and no one foreign solid stays favoured, with over one atom a nm² of its foreign elements on the face, through all the doses (in unlimited growth, the precursor's) of the last cycle, or of most of the last ones where they swing. One usually is after some dose, so a real film may be impure. Growth doesn't count as self-limited where a longer dose of the precursor, or of a co-reactant with Al or Zn, was found to raise the deposit steeply, to several layers. All four functionals put every checked deposition from a halide, a carbonyl or RuO4 too far uphill, by about half of its enthalpy's mean size, so a lack of growth, or etching, may be false even where they agree. This model missed our pass mark against published processes (70% of each outcome right, and temperatures within 50 K, better than guessing their median and 75% in order). So did an earlier version, whose cases guided its changes. It ran at its own doses, on flat faces, and is fitted to no case, but wasn't built blind to any. Growth counted, self-limited or not, at any temperature that the paper tried, unless one foreign solid stayed favoured. The figures are rev-vdW-DF2's. Its new cases are too few for a pass. Of 6 processes that grew the metal, it grew it in 3, but all of those are just old cases with one more dose. In 6 that grew an oxide or a nitride, it grew no metal, but nothing else either. For 7 precursors, its temperatures of decomposition were a mean 219 K from the published ones (42% of the absolute temperature; +162 K with its sign), or 120 K (23%; +40 K) if their carbon can become graphite, against 85 K for guessing their median. Many of the published ones are only upper bounds, and one is disputed. On the old cases, which are no test of the changes, it grew the metal in 19 of the 24 that did (RPBE in 4, and rev-vdW-DF2 in 2 if every adsorbate crowds every other), and wrongly in 3 of the 11 that didn't. It was off by 78 K (16%; +58 K) in 18 lowest reported temperatures of growth, against 47 K for guessing, and by 267 K (50%; +255 K) in 8 of decomposition, or 126 K (24%; +37 K) with graphite, against 86 K. Temperatures outside 50 to 650 °C count as those ends, and without graphite 9 of the 15 precursors didn't decompose below 650 °C. Most of the processes that grew the metal burn the ligands of Ru, Rh or Ir, and none confirms the model's growth from a chloride, or of a silicide or an aluminide. The model also missed our pass mark on published processes for Co, Cu, Ni, Pt, W and four nitrides, with no silicide or aluminide among them. They were listed beforehand, but the model was then changed after runs on closely related cycles, and a few weren't calculated. In rev-vdW-DF2 it grew the metal in 13 of 15 that did (7 if every adsorbate crowds every other, and 4 in RPBE), though two of those were only a Cu precursor's own decomposition. The count stayed at 13 until more of nitrogen's steps were added, which made it 14, but that came after these results had been seen, so the gain is no test. It grew the metal in just 2 of 12 more that had been set aside as poorer tests. It grew a conducting nitride in 2 of 10 that did, and only from 450 °C. Of 28 that gave an oxide, another nitride or nothing, it wrongly grew the conductor in 11 (4 with that crowding), and nothing in 14. With O₂ or O₃ as the only co-reactant, all 12 processes of Co, Cu, Ni and W really gave oxides, but it gave the metal in 7. It was off by a mean 122 K (23% of the absolute temperature; +89 K with its sign) in 11 lowest reported temperatures of growth, most of all on the nitrides, against 79 K for guessing their median. In 11 temperatures of decomposition, many only bounds and none on Cu or Ni, it was off by 264 K (51%; +264 K), or 135 K (26%; +84 K) with graphite, against 66 K. Those figures count as 650 °C the 2 that didn't grow below that, and the 7 that didn't decompose (1 with graphite)."], "members": [{"member": "NiSi(010)", "note": "No temperature can be given in rev-vdW-DF2, r²SCAN+rVV10, optB88-vdW and RPBE. Any metal from the precursor by itself grows at this compound face's rates, though it would soon cover the face, so such growth may be false. As the precursor lands, a ligand already lets go of much of its hold on the metal, so its binding includes that, and its first barriers aren't those of the whole molecule. Whether a search finds such a form is partly chance, and can make similar precursors' binding differ by over 2 eV. The precursor's carbon has no sink in the model's main runs, so any that stays shuts the face, and limits the growth by assumption. A lack of deposition by the precursor alone, or a window's upper end, is therefore no sign that it's stable. In the other limit, if its carbon can also become graphite with no barrier, which may be too easy, the precursor alone still stops up to 650 °C in rev-vdW-DF2. Other residues, or fragments that don't reach bare C, can still shut the face, so that is no sign of stability either. Near or below the simulated amounts of N*, DFT's layers rebuild the face or react, so their saturation is unsure, and a real face may go on reacting."}, {"member": "NiSi(111)", "note": "No temperature can be given in RPBE. Any metal from the precursor by itself grows at this compound face's rates, though it would soon cover the face, so such growth may be false. At 550 to 600 °C in optB88-vdW the deposit rises in step with the precursor's dose, though the precursor alone deposits almost nothing. That run has only the shared steps, and may crowd the precursor's own O, N or Si differently, so either result may be false. As the precursor lands, a ligand already lets go of much of its hold on the metal, so its binding includes that, and its first barriers aren't those of the whole molecule. Whether a search finds such a form is partly chance, and can make similar precursors' binding differ by over 2 eV. The precursor's carbon has no sink in the model's main runs, so any that stays shuts the face, and limits the growth by assumption. A lack of deposition by the precursor alone, or a window's upper end, is therefore no sign that it's stable. Only bare C atoms and chains become graphite, so any other fragments can jam the face, and delay that by over 100 K.", "r²SCAN+rVV10": 698.0, "optB88-vdW": 673.0}, {"member": "NiSi₂(111)", "note": "No temperature can be given in RPBE. With shared crowding, none. Any metal from the precursor by itself grows at this compound face's rates, though it would soon cover the face, so such growth may be false. As the precursor lands, a ligand already lets go of much of its hold on the metal, so its binding includes that, and its first barriers aren't those of the whole molecule. Whether a search finds such a form is partly chance, and can make similar precursors' binding differ by over 2 eV. The precursor's carbon has no sink in the model's main runs, so any that stays shuts the face, and limits the growth by assumption. A lack of deposition by the precursor alone, or a window's upper end, is therefore no sign that it's stable. Only bare C atoms and chains become graphite, so any other fragments can jam the face, and delay that by over 100 K.", "r²SCAN+rVV10": 673.0}, {"member": "δ-Ni₂Si(100)", "note": "No temperature can be given in RPBE. Perhaps lower in optB88-vdW. With shared crowding, 323 K. Any metal from the precursor by itself grows at this compound face's rates, though it would soon cover the face, so such growth may be false. The precursor's carbon has no sink in the model's main runs, so any that stays shuts the face, and limits the growth by assumption. A lack of deposition by the precursor alone, or a window's upper end, is therefore no sign that it's stable. In the other limit, if its carbon can also become graphite with no barrier, which may be too easy, the precursor alone first goes on depositing at 200 °C in rev-vdW-DF2. Only bare C atoms and chains become graphite, so any other fragments can jam the face, and delay that by over 100 K.", "rev-vdW-DF2": 473.0, "r²SCAN+rVV10": 548.0, "optB88-vdW": 323.0}]}, {"quantity": "the width of the film's window of self-limited growth up to 400 °C, in K (25 for each temperature in it)", "methods_and_checks": ["Our own mean-field simulations of thermal ALD on one face of the film, every 25 °C from 50 to 650 °C, with rate constants from plane-wave DFT: rev-vdW-DF2's structures and vibrations, and each functional's single points. Doses are 10 Pa of the precursor for 2 s and 100 Pa of each co-reactant for 10 s. optB88-vdW is close kin to rev-vdW-DF2, and RPBE has no dispersion, which can give a molecule a false barrier to landing. The model has only the film's own surface and buries free carbon only where a quantity says so, so it can miss the decomposition that ends a real window. It assumes that by-products never return, so that an uphill cycle can run, that a dose of Si or B limits itself, and that just one layer of a compound film can react in a cycle, and mixes freely. It also assumes that H and a co-reactant's own species don't crowd the precursor's, though in DFT's layers they do. Many windows rest on that, so a note gives rev-vdW-DF2's value with shared crowding where it differs. Each cycle has its own list of steps, whose choice can change a carbon-bearing precursor's growth hundreds of times, and decide whether there is any. A full layer can jam, since a step's products need their whole size in it, which can give a false lack of growth. Growth can be very sensitive to those sizes: making one residue 7% smaller cut one cycle's a hundredfold, and giving fragments that differ only in H their own sizes, in place of one, moved some onsets by over 200 K, in several functionals alike. Growth counts as the film's where it's near its composition, the precursor doesn't go on depositing with its residues, and no one foreign solid stays favoured, with over one atom a nm² of its foreign elements on the face, through all the doses (in unlimited growth, the precursor's) of the last cycle, or of most of the last ones where they swing. One usually is after some dose, so a real film may be impure. Growth doesn't count as self-limited where a longer dose of the precursor, or of a co-reactant with Al or Zn, was found to raise the deposit steeply, to several layers. All four functionals put every checked deposition from a halide, a carbonyl or RuO4 too far uphill, by about half of its enthalpy's mean size, so a lack of growth, or etching, may be false even where they agree. This model missed our pass mark against published processes (70% of each outcome right, and temperatures within 50 K, better than guessing their median and 75% in order). So did an earlier version, whose cases guided its changes. It ran at its own doses, on flat faces, and is fitted to no case, but wasn't built blind to any. Growth counted, self-limited or not, at any temperature that the paper tried, unless one foreign solid stayed favoured. The figures are rev-vdW-DF2's. Its new cases are too few for a pass. Of 6 processes that grew the metal, it grew it in 3, but all of those are just old cases with one more dose. In 6 that grew an oxide or a nitride, it grew no metal, but nothing else either. For 7 precursors, its temperatures of decomposition were a mean 219 K from the published ones (42% of the absolute temperature; +162 K with its sign), or 120 K (23%; +40 K) if their carbon can become graphite, against 85 K for guessing their median. Many of the published ones are only upper bounds, and one is disputed. On the old cases, which are no test of the changes, it grew the metal in 19 of the 24 that did (RPBE in 4, and rev-vdW-DF2 in 2 if every adsorbate crowds every other), and wrongly in 3 of the 11 that didn't. It was off by 78 K (16%; +58 K) in 18 lowest reported temperatures of growth, against 47 K for guessing, and by 267 K (50%; +255 K) in 8 of decomposition, or 126 K (24%; +37 K) with graphite, against 86 K. Temperatures outside 50 to 650 °C count as those ends, and without graphite 9 of the 15 precursors didn't decompose below 650 °C. Most of the processes that grew the metal burn the ligands of Ru, Rh or Ir, and none confirms the model's growth from a chloride, or of a silicide or an aluminide. The model also missed our pass mark on published processes for Co, Cu, Ni, Pt, W and four nitrides, with no silicide or aluminide among them. They were listed beforehand, but the model was then changed after runs on closely related cycles, and a few weren't calculated. In rev-vdW-DF2 it grew the metal in 13 of 15 that did (7 if every adsorbate crowds every other, and 4 in RPBE), though two of those were only a Cu precursor's own decomposition. The count stayed at 13 until more of nitrogen's steps were added, which made it 14, but that came after these results had been seen, so the gain is no test. It grew the metal in just 2 of 12 more that had been set aside as poorer tests. It grew a conducting nitride in 2 of 10 that did, and only from 450 °C. Of 28 that gave an oxide, another nitride or nothing, it wrongly grew the conductor in 11 (4 with that crowding), and nothing in 14. With O₂ or O₃ as the only co-reactant, all 12 processes of Co, Cu, Ni and W really gave oxides, but it gave the metal in 7. It was off by a mean 122 K (23% of the absolute temperature; +89 K with its sign) in 11 lowest reported temperatures of growth, most of all on the nitrides, against 79 K for guessing their median. In 11 temperatures of decomposition, many only bounds and none on Cu or Ni, it was off by 264 K (51%; +264 K), or 135 K (26%; +84 K) with graphite, against 66 K. Those figures count as 650 °C the 2 that didn't grow below that, and the 7 that didn't decompose (1 with graphite)."], "members": [{"member": "NiSi(010)", "note": "Any metal from the precursor by itself grows at this compound face's rates, though it would soon cover the face, so such growth may be false. As the precursor lands, a ligand already lets go of much of its hold on the metal, so its binding includes that, and its first barriers aren't those of the whole molecule. Whether a search finds such a form is partly chance, and can make similar precursors' binding differ by over 2 eV. The precursor's carbon has no sink in the model's main runs, so any that stays shuts the face, and limits the growth by assumption. A lack of deposition by the precursor alone, or a window's upper end, is therefore no sign that it's stable. In the other limit, if its carbon can also become graphite with no barrier, which may be too easy, the precursor alone still stops up to 650 °C in rev-vdW-DF2. Other residues, or fragments that don't reach bare C, can still shut the face, so that is no sign of stability either. Near or below the simulated amounts of N*, DFT's layers rebuild the face or react, so their saturation is unsure, and a real face may go on reacting.", "rev-vdW-DF2": 0.0, "optB88-vdW": 0.0, "RPBE": 0.0}, {"member": "NiSi(111)", "note": "Any metal from the precursor by itself grows at this compound face's rates, though it would soon cover the face, so such growth may be false. At 550 to 600 °C in optB88-vdW the deposit rises in step with the precursor's dose, though the precursor alone deposits almost nothing. That run has only the shared steps, and may crowd the precursor's own O, N or Si differently, so either result may be false. As the precursor lands, a ligand already lets go of much of its hold on the metal, so its binding includes that, and its first barriers aren't those of the whole molecule. Whether a search finds such a form is partly chance, and can make similar precursors' binding differ by over 2 eV. The precursor's carbon has no sink in the model's main runs, so any that stays shuts the face, and limits the growth by assumption. A lack of deposition by the precursor alone, or a window's upper end, is therefore no sign that it's stable. Only bare C atoms and chains become graphite, so any other fragments can jam the face, and delay that by over 100 K. Growth counts as self-limited at 525 °C in optB88-vdW, though it's unlimited at a lower temperature. Only thresholds tell the two apart, so it may still rise in step with the dose.", "rev-vdW-DF2": 0.0, "optB88-vdW": 0.0, "RPBE": 0.0}, {"member": "NiSi₂(111)", "note": "Any metal from the precursor by itself grows at this compound face's rates, though it would soon cover the face, so such growth may be false. As the precursor lands, a ligand already lets go of much of its hold on the metal, so its binding includes that, and its first barriers aren't those of the whole molecule. Whether a search finds such a form is partly chance, and can make similar precursors' binding differ by over 2 eV. The precursor's carbon has no sink in the model's main runs, so any that stays shuts the face, and limits the growth by assumption. A lack of deposition by the precursor alone, or a window's upper end, is therefore no sign that it's stable. Only bare C atoms and chains become graphite, so any other fragments can jam the face, and delay that by over 100 K.", "rev-vdW-DF2": 0.0, "optB88-vdW": 0.0, "RPBE": 0.0}, {"member": "δ-Ni₂Si(100)", "note": "Any metal from the precursor by itself grows at this compound face's rates, though it would soon cover the face, so such growth may be false. The precursor's carbon has no sink in the model's main runs, so any that stays shuts the face, and limits the growth by assumption. A lack of deposition by the precursor alone, or a window's upper end, is therefore no sign that it's stable. In the other limit, if its carbon can also become graphite with no barrier, which may be too easy, the precursor alone first goes on depositing at 200 °C in rev-vdW-DF2. Only bare C atoms and chains become graphite, so any other fragments can jam the face, and delay that by over 100 K. Growth counts as self-limited at 175 °C in rev-vdW-DF2, but may not be saturated, since at up to 100 K less the deposit rises steeply with a longer dose. In rev-vdW-DF2 at 250 to 300 °C a dose converts or removes nearly all of the main solid in the one layer within reach, so with a deeper reach it might go on. Near or below the simulated amounts of Si*, DFT's layers rebuild the face or react, so their saturation is unsure, and a real face may go on reacting.", "rev-vdW-DF2": 0.0, "optB88-vdW": 0.0, "RPBE": 0.0}]}]}